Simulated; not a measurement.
{"formula": "La7Rh17P12", "space_group": "C2/m", "property": "Bader charges", "method": {"name": "r²SCAN, with Bader's analysis of the density", "program": "our DFT code", "known_error": "In our tests on over 100 crystals, our DFT code's and VASP's mean charges of an element differed by 0.01 e in the median, and by about 0.3 e at most, in perchlorates, where our DFT code's match a calculation with all the electrons."}, "notes": ["Sites are numbered by element in the order of the structure's list, and are given only where an element's atoms differ by 0.05 e or more.", "A Bader charge is not an oxidation state: in a salt it's usually smaller, and in an alloy it also counts how the atoms share the space.", "Our own script averages the atoms' charges, and gives any maximum of the density on a bond between two like atoms of a non-metal or metalloid to those atoms.", "Electrons between the atoms, as in an electride, count as an atom's unless the density has a maximum there."], "values": {"mean_charges_e": {"La": 1.59, "Rh": -0.32, "P": -0.48}, "charges_of_unlike_sites_e": {"Rh1": -0.26, "Rh2": -0.23, "Rh3": -0.22, "Rh4": -0.28, "Rh5": -0.25, "Rh6": -0.73, "Rh7": -0.3, "Rh8": -0.3, "Rh9": -0.25, "P1": -0.51, "P2": -0.41, "P3": -0.47, "P4": -0.3, "P5": -0.6, "P6": -0.56}, "mean_basin_volumes_Å3": {"La": 19.3, "Rh": 16.7, "P": 15.5}}, "structure": {"cell": {"a": 24.106, "b": 3.978, "c": 13.527, "beta": 111.46}, "sites": [["La", "2a", 0, 0, 0], ["La", "4i", 0.0843, 0, 0.7572], ["La", "4i", 0.1319, 0, 0.5001], ["La", "4i", 0.2648, 0, 0.808], ["Rh", "2c", 0, 0, 0.5], ["Rh", "4i", 0.0443, 0, 0.2416], ["Rh", "4i", 0.1633, 0, 0.2827], ["Rh", "4i", 0.2051, 0, 0.9888], ["Rh", "4i", 0.2792, 0, 0.5725], ["Rh", "4i", 0.3377, 0, 0.3082], ["Rh", "4i", 0.3869, 0, 0.0415], ["Rh", "4i", 0.4045, 0, 0.849], ["Rh", "4i", 0.4734, 0, 0.6271], ["P", "4i", 0.1336, 0, 0.0799], ["P", "4i", 0.263, 0, 0.3851], ["P", "4i", 0.311, 0, 0.1131], ["P", "4i", 0.3842, 0, 0.6733], ["P", "4i", 0.441, 0, 0.4279], ["P", "4i", 0.4872, 0, 0.1715]], "relaxed_in": "r²SCAN", "starting_structure": "a guess, made by putting other elements into another crystal's structure, and relaxing or resizing it with learned potentials"}, "ground_state": {"method": "r²SCAN", "program": "our DFT code", "energy_above_hull_meV_per_atom": 0, "magnetic_order": "none"}, "run_times": {"this_property": ["Our DFT code, r²SCAN single point with Bader charges (36 atoms, 160 k-points): 2.2 min on 16 vCPUs (Intel Xeon)."]}}